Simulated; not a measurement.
{"series": "Adsorption of single atoms on bare wurtzite ZnO(10-10)", "what_changes": "the element", "about": "These values are gathered from the members' own records, and the series may have further members that aren't given here. A pair of members is compared in the methods that have both. The methods disagree on it if two put it in opposite orders, each by more than any stated margin, and it's otherwise too close to tell if one is within that margin. Signs are counted likewise. A percentage is null where the mean size is within the margin. Agreement between methods doesn't show that they're right.", "quantities": [{"quantity": "adsorption energy, in eV", "methods_and_checks": ["Plane-wave PAW DFT, with one adsorbate in a periodic slab's cell. A learned potential proposed the poses, r²SCAN+rVV10 relaxed the best, and the other functionals took its lowest structure, which they relaxed again on metals and left as it was elsewhere, so another form may be lower in them. Each value is for the lowest structure found in which the adsorbate stays whole, counted from the clean slab and the free adsorbate, and is negative for binding. A member that reacted in every start, or in effect in its lowest structure, is missing. Reactions weren't searched for and no barrier was calculated, so a member with no remark on a lower product may be only metastable too. Members can also differ in their cell, as each one's coverage shows, and unlike surfaces in their slab's thickness and in how fully they're ended."], "members": [{"member": "H", "note": "0.7 per nm²; H bonded to the surface's O at 0.96 Å; on a denser k-mesh than usual; this state may have a partly filled band, so its energy may depend more than usual on the coverage; its class is unchecked against measurements; its own record has a doubt", "r²SCAN+rVV10": -2.49, "rev-vdW-DF2": -2.74, "RPBE-D3": -2.62}, {"member": "N", "note": "0.7 per nm²; N bonded to the surface's O at 1.33 Å, with 3 Zn–O bonds of the slab opened; its class is unchecked against measurements", "r²SCAN+rVV10": -1.86, "rev-vdW-DF2": -2.36, "RPBE-D3": -2.3, "HSE06-D3": -1.83, "ωB97M-V": -1.66}, {"member": "O", "note": "0.7 per nm²; O bonded to the surface's Zn at 1.86 Å, with 1 Zn–O bond of the slab opened; its class is unchecked against measurements", "r²SCAN+rVV10": -1.81, "rev-vdW-DF2": -2.15, "RPBE-D3": -1.88, "HSE06-D3": -1.64, "ωB97M-V": -1.73}, {"member": "F", "note": "0.7 per nm²; F bonded to the surface's Zn at 1.99 Å; on a denser k-mesh than usual; this state may have a partly filled band, so its energy may depend more than usual on the coverage; its class is unchecked against measurements; its own record has a doubt", "r²SCAN+rVV10": -2.88, "rev-vdW-DF2": -3.09, "RPBE-D3": -2.86}, {"member": "Cl", "note": "0.7 per nm²; Cl bonded to the surface's Zn at 2.36 Å; on a denser k-mesh than usual; this state may have a partly filled band, so its energy may depend more than usual on the coverage; its class is unchecked against measurements; its own record has a doubt", "r²SCAN+rVV10": -2.15, "rev-vdW-DF2": -2.14, "RPBE-D3": -2.08}], "agreement": {"margin": 0.05, "all methods": {"on_each_member's_sign": {"agree": 5, "disagree": 0}, "on_each_pair's_order": {"agree": 7, "disagree": 2, "too_close_to_tell": 1}}, "rev-vdW-DF2 against r²SCAN+rVV10": {"on_each_member's_sign": {"agree": 5, "disagree": 0}, "on_each_pair's_order": {"agree": 7, "disagree": 1, "too_close_to_tell": 2}, "mean_difference": -0.258, "mean_absolute_difference_as_percent_of_the_mean_size": 11.7, "mean_absolute_difference_in_changes_between_members_as_percent_of_their_mean_size": 41.5}, "RPBE-D3 against r²SCAN+rVV10": {"on_each_member's_sign": {"agree": 5, "disagree": 0}, "on_each_pair's_order": {"agree": 8, "disagree": 1, "too_close_to_tell": 1}, "mean_difference": -0.11, "mean_absolute_difference_as_percent_of_the_mean_size": 6.5, "mean_absolute_difference_in_changes_between_members_as_percent_of_their_mean_size": 42.2}, "HSE06-D3 against r²SCAN+rVV10": {"on_each_member's_sign": {"agree": 2, "disagree": 0}, "on_each_pair's_order": {"agree": 0, "disagree": 0, "too_close_to_tell": 1}, "mean_difference": 0.1, "mean_absolute_difference_as_percent_of_the_mean_size": 5.4, "mean_absolute_difference_in_changes_between_members_as_percent_of_their_mean_size": 280.0}, "ωB97M-V against r²SCAN+rVV10": {"on_each_member's_sign": {"agree": 2, "disagree": 0}, "on_each_pair's_order": {"agree": 0, "disagree": 0, "too_close_to_tell": 1}, "mean_difference": 0.14, "mean_absolute_difference_as_percent_of_the_mean_size": 7.6, "mean_absolute_difference_in_changes_between_members_as_percent_of_their_mean_size": 240.0}}}]}